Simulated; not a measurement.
{"material": "P-4m2 HgCdTe₂(001) [zincblende (100)] on P-3m1 La₂O₃(0001)", "family": "junctions of semiconductors and insulators", "design": {"substrate": "La2O3", "film": "HgCdTe2", "fit": 1}, "method": "One abrupt interface between two stoichiometric slabs in vacuum, at 0 K, with the film strained to the substrate. Indices are on the axes of each space group's standard setting. Each crystal was relaxed beforehand in r²SCAN+rVV10 in VASP. The learned potential PET-MAD ranked its faces and endings, and with D3 chose the arrangement, and but for magnetic metals and some other magnets set the film's thinning and inner displacements and each slab's far face, which DFT holds as they are. r²SCAN+rVV10 in our DFT code (PAW, 480 eV, dipole correction) relaxed up to 6 Å on each side of the interface, and the same atoms of each slab alone, for up to three pairs of endings. The values are those of the pair with the highest work of separation less the cost of its two cuts, which is the potential's less what the bare slabs gain in DFT. Band edges are those of the unstrained bulk crystals in HSE06, plus any spin–orbit shift from r²SCAN in VASP, lined up by the atoms' potentials in each slab's middle, and followed to the interface along any field there.", "check_against_measurements": {"summary": "The valence offsets were compared with published measurements on 103 pairs, whatever face was measured, and the conduction offsets on 40, many of them derived from measured gaps. They were 0.91 and 0.93 eV off (root mean square). Half of the valence offsets were within 0.38 eV, but 19 missed by over 1 eV, and the worst by 3.9 eV. Sorted afterwards, those with a face that is said to be made neutral by a partly filled plane, or with a warning of a field, did no better than predicting no change, and those with a gap of over 6 eV were about 1.2 eV off. The work and the dipole are unchecked. About a fifth of the library was added after this comparison: most of its magnets, ordered alloys and semimetals, every crystal of over 24 atoms, and those with Pr, Nd or a noble gas.", "properties": {"valence offset": {"bar": "missed, with a mean error in a change of 0.92 eV, against a bar of 0.35 and 1.76 for predicting no change", "least_change_taken_as_resolved": "0.95 eV"}, "conduction offset": {"bar": "missed, with a mean error in a change of 0.70 eV, against a bar of 0.35 and 1.42 for predicting no change", "least_change_taken_as_resolved": "0.95 eV"}}}, "warnings": ["Spin–orbit coupling may close or invert HgCdTe₂'s gap, which these edges don't allow for, so they may be out by a few tenths of an eV.", "Under this face, HgCdTe₂'s ordered cell has planes with unlike shares of Hg and Cd, where a random alloy's are alike. So its bare levels and the values belong to this ordering and ending, and needn't be the alloy's.", "HgCdTe₂ is a small ordered cell, which stands for a crystal whose mixed atoms are usually disordered. Its gap and band edges may differ from a random one's by a few tenths of an eV.", "Nothing tests how far the two crystals would react in time, or whether this interface could be grown. Other faces, endings or oxygen contents can give very different values."], "caution": "Some of these results are doubtful; see the notes after them.", "substrate": {"formula": "La2O3", "space_group": "P-3m1", "lattice_lengths_A": [3.924, 3.924, 6.077], "face": "(0001)", "cells_in_the_ending": 1, "outer_planes_before_relaxing": "O, La at 0.7 Å, O at 2.1 Å", "on_the_relaxed_bare_face": "each element's outermost atom lies at a depth of 0.0 Å for O and 0.6 Å for La", "hse06_gap_eV": 5.27, "r2scan_rvv10_gap_without_spin_orbit_coupling_eV": 4.18, "spin_orbit_coupling_included": true, "bare_ionisation_energy_eV": 6.37, "bare_electron_affinity_eV": 1.09}, "film": {"formula": "HgCdTe2", "space_group": "P-4m2", "lattice_lengths_A": [4.609, 4.609, 6.555], "face": "(001)", "cells_in_the_ending": 2, "outer_planes_before_relaxing": "Hg, Te₂ at 1.6 Å", "on_the_relaxed_bare_face": "each element's outermost atom lies at a depth of 0.0 Å for Hg, 0.1 Å for Te and 1.7 Å for Cd", "note": "The lattice lengths are the unstrained crystal's, and the bare levels the strained film's.", "hse06_gap_eV": 0.43, "r2scan_rvv10_gap_without_spin_orbit_coupling_eV": 0.29, "spin_orbit_coupling_included": true, "bare_ionisation_energy_eV": 5.13, "bare_electron_affinity_eV": 4.69}, "fit": "6 cells of HgCdTe₂(001) on 10 of La₂O₃(0001), with [1-10] along [1-100], in 133.4 Å² and 246 atoms; the film is strained by +4.3% and +0.3% in the plane and −3.4% along its normal", "values": {"valence_offset_eV": 1.76, "conduction_offset_eV": -3.08, "work_of_separation_J_per_m2": 0.37, "shortest_distance_across_A": 2.47, "interface_dipole_eV": 0.52, "alignment": "straddling (type I), with the lower conduction edge in HgCdTe₂ and the higher valence edge in HgCdTe₂"}, "standard_errors": {}, "definitions": {"valence_offset_eV": "The film's valence edge less the substrate's.", "conduction_offset_eV": "The film's conduction edge less the substrate's.", "work_of_separation_J_per_m2": "The energy to part the interface into two relaxed slabs, with the film still strained.", "shortest_distance_across_A": "The shortest distance between an atom of the substrate and one of the film.", "interface_dipole_eV": "How far joining raises the film's levels against the substrate's, from where a common vacuum level puts them."}, "search": ["the learned potential PET-MAD, with D3's dispersion, relaxed 32 placings, and has a work of separation of 0.42 J/m² for this one", "La₂O₃ ends, before relaxing and in one cell of its face, in O, La at 0.7 Å, O at 2.1 Å", "HgCdTe₂(001) is made neutral by a partly filled outer plane, and ends, before relaxing and in 2 cells of its face, in Hg, Te₂ at 1.6 Å", "HgCdTe₂'s indices are on its ordered cell's axes, and its (001) is the (100) face of its parent zincblende"], "other_endings": [], "bonding": "shortest distance across 2.47 Å (Hg–O, the film's atom first); contacts within 1.17 times their covalent radii and 0.7 Å of both atoms' shortest: Te–La 4.5 per nm² at 3.63–4.01 Å", "structure": {"cell_A": [[0.0, 6.797, 0.0], [-19.621, 0.0, 0.0], [0.0, 0.0, 56.0]], "symbols": "O La O La O O La O La O O La O La O O La O La O O La O La O O La O La O O La O La O O La O La O O La O La O O La O La O O La O La O O La O La O O La O La O O La O La O O La O La O O La O La O O La O La O O La O La O O La O La O O La O La O O La O La O O La O La O O La O La O O La O La O O La O La O O La O La O O La O La O O La O La O O La O La O O La O La O Hg Te Te Cd Cd Te Te Hg Hg Te Te Cd Cd Te Te Hg Hg Te Te Cd Cd Te Te Hg Hg Te Te Cd Cd Te Te Hg Hg Te Te Cd Cd Te Te Hg Hg Te Te Cd Cd Te Te Hg Hg Te Te Cd Cd Te Te Hg Hg Te Te Cd Cd Te Te Hg Hg Te Te Cd Cd Te Te Hg Hg Te Te Cd Cd Te Te Hg Hg Te Te Cd Cd Te Te Hg Hg Te Te Cd Cd Te Te Hg", "substrate_atoms": 150, "positions_from_the_learned_potential_A": [[-15.7, 2.26, 7.09], [-13.74, 1.13, 7.72], [-15.69, 0.01, 9.26], [-15.7, 2.26, 10.75], [-13.73, 1.13, 11.42], [-15.7, 2.27, 13.19], [-13.73, 1.13, 13.85], [-15.7, 6.8, 15.34], [-15.7, 2.27, 16.83], [-13.73, 1.13, 17.49], [-15.68, 2.25, 19.25], [-13.72, 1.14, 19.93], [-15.72, 6.76, 21.42], [-15.69, 2.27, 22.84], [-13.73, 1.16, 23.48], [-17.66, 5.66, 7.09], [-15.7, 4.53, 7.72], [-17.66, 3.4, 9.26], [-17.66, 5.66, 10.75], [-15.69, 4.53, 11.42], [-17.66, 5.66, 13.19], [-15.7, 4.53, 13.85], [-17.66, 3.4, 15.34], [-17.66, 5.66, 16.83], [-15.7, 4.53, 17.49], [-17.69, 5.63, 19.31], [-15.68, 4.52, 19.92], [-17.6, 3.26, 21.41], [-17.62, 5.65, 22.88], [-15.72, 4.48, 23.51], [-11.77, 2.26, 7.09], [-9.81, 1.13, 7.72], [-11.77, 0.01, 9.26], [-11.78, 2.26, 10.75], [-9.81, 1.13, 11.42], [-11.77, 2.27, 13.19], [-9.81, 1.13, 13.85], [-11.77, 0.0, 15.34], [-11.77, 2.27, 16.83], [-9.81, 1.13, 17.49], [-11.79, 2.28, 19.23], [-9.84, 1.13, 19.93], [-11.71, 0.06, 21.38], [-11.77, 2.31, 22.98], [-9.81, 1.15, 23.65], [-13.74, 5.66, 7.09], [-11.78, 4.53, 7.72], [-13.73, 3.4, 9.26], [-13.74, 5.66, 10.75], [-11.77, 4.53, 11.42], [-13.73, 5.66, 13.19], [-11.77, 4.53, 13.85], [-13.73, 3.4, 15.34], [-13.73, 5.66, 16.83], [-11.77, 4.53, 17.49], [-13.73, 5.67, 19.25], [-11.78, 4.53, 19.94], [-13.75, 3.42, 21.37], [-13.76, 5.69, 23.0], [-11.77, 4.61, 23.48], [-7.85, 2.26, 7.09], [-5.89, 1.13, 7.72], [-7.85, 0.01, 9.26], [-7.85, 2.26, 10.75], [-5.88, 1.13, 11.42], [-7.85, 2.27, 13.19], [-5.89, 1.13, 13.85], [-7.85, 6.8, 15.34], [-7.85, 2.27, 16.83], [-5.89, 1.13, 17.49], [-7.83, 2.27, 19.26], [-5.87, 1.15, 19.93], [-7.94, 0.02, 21.42], [-7.85, 2.23, 22.87], [-5.89, 1.11, 23.42], [-9.81, 5.66, 7.09], [-7.85, 4.53, 7.72], [-9.81, 3.4, 9.26], [-9.81, 5.66, 10.75], [-7.85, 4.53, 11.42], [-9.81, 5.66, 13.19], [-7.85, 4.53, 13.85], [-9.81, 3.4, 15.34], [-9.81, 5.66, 16.83], [-7.85, 4.53, 17.49], [-9.81, 5.64, 19.25], [-7.85, 4.53, 19.93], [-9.85, 3.33, 21.4], [-9.8, 5.68, 22.94], [-7.85, 4.47, 23.41], [-3.93, 2.26, 7.09], [-1.96, 1.13, 7.72], [-3.92, 0.01, 9.26], [-3.93, 2.26, 10.75], [-1.96, 1.13, 11.42], [-3.92, 2.27, 13.19], [-1.96, 1.13, 13.85], [-3.92, 6.8, 15.34], [-3.92, 2.27, 16.83], [-1.96, 1.13, 17.49], [-3.95, 2.27, 19.22], [-1.97, 1.16, 19.95], [-3.83, 0.03, 21.41], [-3.94, 2.34, 22.93], [-2.0, 1.23, 23.69], [-5.89, 5.66, 7.09], [-3.93, 4.53, 7.72], [-5.88, 3.4, 9.26], [-5.89, 5.66, 10.75], [-3.92, 4.53, 11.42], [-5.89, 5.66, 13.19], [-3.92, 4.53, 13.85], [-5.89, 3.4, 15.34], [-5.89, 5.66, 16.83], [-3.92, 4.53, 17.49], [-5.9, 5.68, 19.27], [-3.91, 4.53, 19.94], [-5.83, 3.43, 21.39], [-5.9, 5.65, 22.95], [-3.92, 4.61, 23.54], [-0.0, 2.26, 7.09], [-17.66, 1.13, 7.72], [-19.62, 0.01, 9.26], [-0.0, 2.26, 10.75], [-17.66, 1.13, 11.42], [-0.0, 2.27, 13.19], [-17.66, 1.13, 13.85], [0.0, 0.0, 15.34], [-0.0, 2.27, 16.83], [-17.66, 1.13, 17.49], [-19.62, 2.29, 19.23], [-17.68, 1.14, 19.92], [-0.01, 0.23, 21.5], [-19.58, 2.21, 23.04], [-17.56, 1.03, 23.67], [-1.96, 5.66, 7.09], [-0.0, 4.53, 7.72], [-1.96, 3.4, 9.26], [-1.96, 5.66, 10.75], [-19.62, 4.53, 11.42], [-1.96, 5.66, 13.19], [-0.0, 4.53, 13.85], [-1.96, 3.4, 15.34], [-1.96, 5.66, 16.83], [-0.0, 4.53, 17.49], [-1.93, 5.66, 19.27], [-0.03, 4.49, 19.96], [-2.07, 3.34, 21.34], [-1.99, 5.75, 22.99], [-0.01, 4.54, 23.26], [-0.11, 4.41, 48.91], [-15.03, 2.52, 48.81], [-17.89, 6.3, 48.8], [-0.12, 1.01, 47.17], [-16.47, 4.4, 47.14], [-18.11, 2.7, 45.57], [-14.81, 6.09, 45.57], [-0.11, 4.4, 43.97], [-16.46, 1.0, 43.97], [-14.82, 2.7, 42.38], [-18.09, 6.1, 42.38], [-0.11, 1.0, 40.81], [-16.46, 4.4, 40.81], [-18.09, 2.7, 39.23], [-14.82, 6.1, 39.23], [-0.11, 4.4, 37.64], [-16.46, 1.0, 37.64], [-14.82, 2.7, 36.05], [-18.09, 6.1, 36.05], [-0.11, 1.0, 34.47], [-16.46, 4.4, 34.47], [-18.09, 2.7, 32.9], [-14.82, 6.1, 32.9], [-0.11, 4.4, 31.31], [-16.46, 1.0, 31.31], [-14.86, 2.71, 29.69], [-18.07, 6.1, 29.7], [-0.09, 1.01, 28.19], [-16.45, 4.41, 28.11], [-18.41, 2.98, 26.51], [-14.69, 6.01, 26.47], [-16.63, 1.02, 26.22], [-13.19, 4.41, 48.91], [-8.49, 2.52, 48.81], [-11.35, 6.3, 48.8], [-13.2, 1.01, 47.17], [-9.93, 4.4, 47.14], [-11.57, 2.7, 45.57], [-8.27, 6.09, 45.57], [-13.19, 4.4, 43.97], [-9.92, 1.0, 43.97], [-8.28, 2.7, 42.38], [-11.55, 6.1, 42.38], [-13.19, 1.0, 40.81], [-9.92, 4.4, 40.81], [-11.55, 2.7, 39.23], [-8.28, 6.1, 39.23], [-13.19, 4.4, 37.64], [-9.92, 1.0, 37.64], [-8.28, 2.7, 36.05], [-11.55, 6.1, 36.05], [-13.19, 1.0, 34.47], [-9.92, 4.4, 34.47], [-11.55, 2.7, 32.9], [-8.28, 6.1, 32.9], [-13.19, 4.4, 31.31], [-9.92, 1.0, 31.31], [-8.27, 2.69, 29.68], [-11.54, 6.09, 29.69], [-13.2, 1.0, 28.17], [-9.89, 4.41, 28.13], [-11.78, 2.88, 26.53], [-8.06, 5.92, 26.47], [-9.9, 1.02, 26.22], [-6.65, 4.41, 48.91], [-1.95, 2.52, 48.81], [-4.81, 6.3, 48.8], [-6.66, 1.01, 47.17], [-3.39, 4.4, 47.14], [-5.03, 2.7, 45.57], [-1.73, 6.09, 45.57], [-6.65, 4.4, 43.97], [-3.38, 1.0, 43.97], [-1.74, 2.7, 42.38], [-5.01, 6.1, 42.38], [-6.65, 1.0, 40.81], [-3.38, 4.4, 40.81], [-5.01, 2.7, 39.23], [-1.74, 6.1, 39.23], [-6.65, 4.4, 37.64], [-3.38, 1.0, 37.64], [-1.74, 2.7, 36.05], [-5.01, 6.1, 36.05], [-6.65, 1.0, 34.47], [-3.38, 4.4, 34.47], [-5.01, 2.7, 32.9], [-1.74, 6.1, 32.9], [-6.65, 4.4, 31.31], [-3.38, 1.0, 31.31], [-1.76, 2.68, 29.71], [-4.99, 6.09, 29.68], [-6.61, 1.01, 28.12], [-3.38, 4.38, 28.13], [-5.09, 2.81, 26.42], [-1.43, 5.8, 26.53], [-3.19, 0.96, 26.25]], "relaxed_positions_A": [[-15.7, 2.26, 7.09], [-13.74, 1.13, 7.72], [-15.69, 0.01, 9.26], [-15.7, 2.26, 10.75], [-13.73, 1.13, 11.42], [-15.7, 2.27, 13.19], [-13.73, 1.13, 13.85], [-15.7, 6.8, 15.34], [-15.7, 2.27, 16.83], [-13.73, 1.13, 17.49], [-15.69, 2.26, 19.27], [-13.72, 1.14, 19.93], [-15.72, 6.8, 21.42], [-15.69, 2.26, 22.84], [-13.73, 1.16, 23.47], [-17.66, 5.66, 7.09], [-15.7, 4.53, 7.72], [-17.66, 3.4, 9.26], [-17.66, 5.66, 10.75], [-15.69, 4.53, 11.42], [-17.66, 5.66, 13.19], [-15.7, 4.53, 13.85], [-17.66, 3.4, 15.34], [-17.66, 5.66, 16.83], [-15.7, 4.53, 17.49], [-17.69, 5.64, 19.34], [-15.68, 4.52, 19.93], [-17.63, 3.25, 21.43], [-17.63, 5.64, 22.86], [-15.72, 4.5, 23.45], [-11.77, 2.26, 7.09], [-9.81, 1.13, 7.72], [-11.77, 0.01, 9.26], [-11.78, 2.26, 10.75], [-9.81, 1.13, 11.42], [-11.77, 2.27, 13.19], [-9.81, 1.13, 13.85], [-11.77, 0.0, 15.34], [-11.77, 2.27, 16.83], [-9.81, 1.13, 17.49], [-11.79, 2.28, 19.24], [-9.83, 1.14, 19.92], [-11.72, 0.06, 21.4], [-11.78, 2.3, 22.96], [-9.8, 1.14, 23.66], [-13.74, 5.66, 7.09], [-11.78, 4.53, 7.72], [-13.73, 3.4, 9.26], [-13.74, 5.66, 10.75], [-11.77, 4.53, 11.42], [-13.73, 5.66, 13.19], [-11.77, 4.53, 13.85], [-13.73, 3.4, 15.34], [-13.73, 5.66, 16.83], [-11.77, 4.53, 17.49], [-13.73, 5.67, 19.28], [-11.78, 4.52, 19.94], [-13.73, 3.39, 21.39], [-13.75, 5.69, 22.97], [-11.77, 4.6, 23.44], [-7.85, 2.26, 7.09], [-5.89, 1.13, 7.72], [-7.85, 0.01, 9.26], [-7.85, 2.26, 10.75], [-5.88, 1.13, 11.42], [-7.85, 2.27, 13.19], [-5.89, 1.13, 13.85], [-7.85, 6.8, 15.34], [-7.85, 2.27, 16.83], [-5.89, 1.13, 17.49], [-7.83, 2.28, 19.28], [-5.87, 1.15, 19.93], [-7.93, 0.04, 21.42], [-7.84, 2.23, 22.86], [-5.89, 1.11, 23.41], [-9.81, 5.66, 7.09], [-7.85, 4.53, 7.72], [-9.81, 3.4, 9.26], [-9.81, 5.66, 10.75], [-7.85, 4.53, 11.42], [-9.81, 5.66, 13.19], [-7.85, 4.53, 13.85], [-9.81, 3.4, 15.34], [-9.81, 5.66, 16.83], [-7.85, 4.53, 17.49], [-9.81, 5.64, 19.27], [-7.85, 4.54, 19.93], [-9.86, 3.33, 21.41], [-9.8, 5.67, 22.9], [-7.85, 4.48, 23.34], [-3.93, 2.26, 7.09], [-1.96, 1.13, 7.72], [-3.92, 0.01, 9.26], [-3.93, 2.26, 10.75], [-1.96, 1.13, 11.42], [-3.92, 2.27, 13.19], [-1.96, 1.13, 13.85], [-3.92, 6.8, 15.34], [-3.92, 2.27, 16.83], [-1.96, 1.13, 17.49], [-3.94, 2.27, 19.24], [-1.97, 1.15, 19.94], [-3.83, 0.03, 21.42], [-3.94, 2.33, 22.9], [-2.02, 1.22, 23.74], [-5.89, 5.66, 7.09], [-3.93, 4.53, 7.72], [-5.88, 3.4, 9.26], [-5.89, 5.66, 10.75], [-3.92, 4.53, 11.42], [-5.89, 5.66, 13.19], [-3.92, 4.53, 13.85], [-5.89, 3.4, 15.34], [-5.89, 5.66, 16.83], [-3.92, 4.53, 17.49], [-5.89, 5.68, 19.3], [-3.91, 4.53, 19.93], [-5.82, 3.4, 21.4], [-5.89, 5.65, 22.92], [-3.91, 4.6, 23.5], [-0.0, 2.26, 7.09], [-17.66, 1.13, 7.72], [-19.62, 0.01, 9.26], [-0.0, 2.26, 10.75], [-17.66, 1.13, 11.42], [0.0, 2.27, 13.19], [-17.66, 1.13, 13.85], [0.0, 0.0, 15.34], [0.0, 2.27, 16.83], [-17.66, 1.13, 17.49], [-19.62, 2.29, 19.24], [-17.67, 1.15, 19.92], [-0.03, 0.22, 21.51], [-19.59, 2.23, 23.02], [-17.58, 1.03, 23.69], [-1.96, 5.66, 7.09], [-0.0, 4.53, 7.72], [-1.96, 3.4, 9.26], [-1.96, 5.66, 10.75], [-19.62, 4.53, 11.42], [-1.96, 5.66, 13.19], [0.0, 4.53, 13.85], [-1.96, 3.4, 15.34], [-1.96, 5.66, 16.83], [0.0, 4.53, 17.49], [-1.93, 5.65, 19.29], [-0.03, 4.49, 19.96], [-2.04, 3.31, 21.38], [-1.99, 5.74, 22.97], [-0.01, 4.54, 23.24], [-0.1, 4.4, 48.89], [-15.02, 2.52, 48.79], [-17.89, 6.29, 48.78], [-0.11, 1.0, 47.15], [-16.46, 4.4, 47.12], [-18.1, 2.7, 45.55], [-14.81, 6.09, 45.55], [-0.1, 4.39, 43.96], [-16.45, 0.99, 43.96], [-14.82, 2.69, 42.37], [-18.09, 6.09, 42.37], [-0.1, 0.99, 40.79], [-16.45, 4.39, 40.79], [-18.09, 2.69, 39.21], [-14.82, 6.09, 39.21], [-0.1, 4.39, 37.62], [-16.45, 0.99, 37.62], [-14.82, 2.69, 36.03], [-18.09, 6.09, 36.03], [-0.1, 0.99, 34.45], [-16.45, 4.39, 34.45], [-18.09, 2.69, 32.88], [-14.82, 6.09, 32.88], [-0.1, 4.39, 31.29], [-16.45, 0.99, 31.29], [-14.85, 2.7, 29.7], [-18.07, 6.1, 29.72], [-0.09, 1.0, 28.16], [-16.46, 4.4, 28.11], [-18.39, 2.97, 26.53], [-14.71, 5.98, 26.48], [-16.66, 0.97, 26.09], [-13.18, 4.4, 48.89], [-8.48, 2.52, 48.79], [-11.35, 6.29, 48.78], [-13.19, 1.0, 47.15], [-9.92, 4.4, 47.12], [-11.56, 2.7, 45.55], [-8.27, 6.09, 45.55], [-13.18, 4.39, 43.96], [-9.91, 0.99, 43.96], [-8.28, 2.69, 42.37], [-11.55, 6.09, 42.37], [-13.18, 0.99, 40.79], [-9.91, 4.39, 40.79], [-11.55, 2.69, 39.21], [-8.28, 6.09, 39.21], [-13.18, 4.39, 37.62], [-9.91, 0.99, 37.62], [-8.28, 2.69, 36.03], [-11.55, 6.09, 36.03], [-13.18, 0.99, 34.45], [-9.91, 4.39, 34.45], [-11.55, 2.69, 32.88], [-8.28, 6.09, 32.88], [-13.18, 4.39, 31.29], [-9.91, 0.99, 31.29], [-8.27, 2.68, 29.69], [-11.54, 6.1, 29.7], [-13.22, 0.98, 28.14], [-9.89, 4.41, 28.12], [-11.78, 2.88, 26.55], [-8.06, 5.93, 26.5], [-9.91, 1.02, 26.13], [-6.64, 4.4, 48.89], [-1.94, 2.52, 48.79], [-4.81, 6.29, 48.78], [-6.65, 1.0, 47.15], [-3.38, 4.4, 47.12], [-5.02, 2.7, 45.55], [-1.73, 6.09, 45.55], [-6.64, 4.39, 43.96], [-3.37, 0.99, 43.96], [-1.74, 2.69, 42.37], [-5.01, 6.09, 42.37], [-6.64, 0.99, 40.79], [-3.37, 4.39, 40.79], [-5.01, 2.69, 39.21], [-1.74, 6.09, 39.21], [-6.64, 4.39, 37.62], [-3.37, 0.99, 37.62], [-1.74, 2.69, 36.03], [-5.01, 6.09, 36.03], [-6.64, 0.99, 34.45], [-3.37, 4.39, 34.45], [-5.01, 2.69, 32.88], [-1.74, 6.09, 32.88], [-6.64, 4.39, 31.29], [-3.37, 0.99, 31.29], [-1.75, 2.68, 29.72], [-4.98, 6.09, 29.7], [-6.59, 1.01, 28.11], [-3.38, 4.37, 28.11], [-5.09, 2.81, 26.43], [-1.43, 5.8, 26.56], [-3.14, 1.0, 26.11]], "largest_force_eV_per_A": 0.039}, "notes_on_the_results": {"warnings": ["HgCdTe₂'s bare levels, and so the dipole, are those of its partly filled plane, and may be far from a real surface's. So may the line-up, where the crystals hardly bond.", "Alone, the slab of HgCdTe₂ has rearranged, moving an atom of Hg by 1.4 Å, much as in the joined cell. Its bare levels are that slab's, and the work is measured against it."]}, "run_times": ["structure search with the learned potential PET-MAD and D3 (246 atoms): 281 s on 16 vCPUs (AMD EPYC).", "r²SCAN+rVV10 potentials and edges of a bulk crystal in our DFT code, 2 runs (4 to 5 atoms): 4 to 6 s each on 16 vCPUs (AMD EPYC).", "HSE06 band edges of a bulk crystal in our DFT code, 2 runs (4 to 5 atoms): 7 to 8 s each on 16 vCPUs (AMD EPYC).", "r²SCAN+rVV10 relaxation of a slab in our DFT code (246 atoms): 1,750 s on 60 vCPUs (Intel Xeon).", "r²SCAN+rVV10 single point of a slab in our DFT code (246 atoms): 419 s on 60 vCPUs (Intel Xeon).", "r²SCAN+rVV10 relaxation of a slab in our DFT code, 2 runs (96 to 150 atoms): 110 to 200 s each on 16 vCPUs (AMD EPYC).", "r²SCAN+rVV10 single point of a slab in our DFT code, 2 runs (96 to 150 atoms): 129 to 194 s each on 16 vCPUs (Intel Xeon)."]}